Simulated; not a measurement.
{"subject": "Diffusion of H as an interstitial, at charge -1, along the Σ5 (210)[001] symmetric tilt boundary of Si (diamond)", "series": ["Interstitials diffusing along the Σ5 (210)[001] symmetric tilt boundary of Si (diamond), in which the moving element or its charge changes", "Diffusion of H as an interstitial, at charge -1, along grain boundaries of Si (diamond), in which the boundary changes"], "method": "Plane-wave PAW r²SCAN, at a cutoff of 510 eV, with no spin–orbit coupling, zero-point energy, tunnelling or entropy. The periodic cell has 144 sites and one defect, 10.2 Å from its images. Its size is fixed, as are the atoms at its second boundary, 14.6 Å away. The perfect crystal's cell has 216 sites, and meshes that are about as dense. A learned potential proposed the defect's forms and the hops between them, some of several atoms at once, within about 4.5 Å of the boundary. An optimiser of ours then relaxed on r²SCAN's forces the forms that might be lowest, and the forms and saddles of the lowest routes, aiming at 0.03 eV/Å, on 5 k-points and with a Gaussian smearing of 0.01 eV. Those runs had no spin. Hops in which atoms pass from site to site in a ring round the cell were left out. Each relaxed hop was traced from end to end, in steps that move no atom by more than about 0.7 Å, so a short one may have no points but its ends and its top. No frequencies were calculated. Each energy is a single point on 5 k-points, with a search for lower electronic states, extrapolated from a smearing of 0.01 eV. In the hybrids that search is the program's lighter one. The other methods are such single points on r²SCAN's deciding structures, on 5 k-points, scaled to their own volume of Si: HSE06 (480 eV, lengths × 0.999), DD-PBE0 (480 eV, lengths × 1.0024) and PBEsol (480 eV, lengths × 0.9978). Lengths, charges and moments are r²SCAN's. DD-PBE0 is a dielectric-dependent hybrid, whose share of exact exchange, 0.085, is one over r²SCAN's electronic permittivity of the host. The cell's charge is fixed, on a uniform background, with no correction for its images. Levels are means over the k-points, counted from the perfect crystal's valence edge. One with little share near the defect is the host's. The cell's charge bends the bands, and so shifts them by tenths of an eV or more. A route is a chain of hops that carries H on without end, at least partly along the named direction, and its migration barrier is its highest point over that defect's lowest form. Each migration barrier counts from the lowest state in its own cell, so where the boundary binds the mover it can have a higher one than the crystal and still carry more.", "known_errors": "In random cases with a gap, a second search, twice as hard and on another potential, changed the easiest direction's value by 0.14 eV on average (10% of the mean value), and by over 0.1 eV in 2 of 12, and the other direction's by 0.05 eV on average (3% of the mean value), and by over 0.1 eV in 1 of 10. In tests, mostly of metals' grain boundaries, a new search in a cell of about twice the area changed the easiest direction's value by 0.15 eV on average (8% of the mean value), and by over 0.1 eV in 7 of 12, and the other direction's by 0.13 eV on average (6% of the mean value), and by over 0.1 eV in 3 of 11. One ordered boundary or interface at 0 K isn't a real one, which is more disordered and has many routes.", "lab_check": "Too few measurements could be compared to pass or fail our migration barriers in semiconductors. The mean error of r²SCAN was 1.39 eV for 5 activation energies of guests in polycrystalline Si, two of them of one guest (51% of their size, with 4 of ours too low). A dopant's measured one includes the cost of forming the defect that carries it, which a migration barrier doesn't. Counted instead from the dopant on its site, as we did only afterwards, As's two values are 30 and 33% too low.", "clean_boundary": {"method": "r²SCAN", "crystal": "diamond", "sigma": 5, "disorientation_deg": 36.87, "energy_J_m2": 0.424, "excess_volume_A": 0.03, "work_of_separation_J_m2": 2.96, "roomiest_hole_radius_A": 2.53, "roomiest_hole_radius_in_the_bulk_A": 2.36, "repeat_in_coincidence_cells": 1, "found_by": "A search of 1,396 trials on interatomic potentials, ranked by the learned PET-MAD, varied the grains' slide, the boundary's number of atoms and its repeat, at the crystal's composition. r²SCAN relaxed the lowest candidates, and this is the lowest of those that ended soundly, or the simplest that ties with it."}, "gap_of_the_perfect_crystal_eV": {"r²SCAN": 0.77, "HSE06": 1.14, "DD-PBE0": 0.99, "PBEsol": 0.47}, "doubts": ["Some of these results are doubtful; see the notes after them."], "in_the_perfect_crystal": [{"defect": "H as an interstitial", "searched": {"PET-MAD": {"starts": 51, "forms": 2, "paths": 15}, "r²SCAN": {"forms": 2, "paths": 2}}, "forms": [{"form": "A", "H": {"neighbours_A": {"Si": [1.7]}, "next_atom_beyond_those_A": 2.48, "Voronoi_volume_A3": 13.9, "Bader_charge_e": -0.56}, "levels": {"r²SCAN": {"highest_filled": {"eV": 0.11, "share_near_the_defect": 0.4}, "lowest_empty": {"eV": 0.98, "share_near_the_defect": 0.03}}, "HSE06": {"highest_filled": {"eV": 0.19, "share_near_the_defect": 0.42}, "lowest_empty": {"eV": 1.35, "share_near_the_defect": 0.03}}}, "over_the_lowest_form_eV": {"r²SCAN": 0.0}}], "main_hops": [{"hop": 1, "between_forms": ["A", "A"], "atoms_that_move_A": [["H", 0.55]], "H_at_the_top": {"neighbours_A": {"Si": [2.02, 2.03]}, "next_atom_beyond_those_A": 2.52, "Voronoi_volume_A3": 13.9, "Bader_charge_e": -0.43}, "levels": {"r²SCAN": {"highest_filled": {"eV": 0.02, "share_near_the_defect": 0.43}, "lowest_empty": {"eV": 0.98, "share_near_the_defect": 0.03}}}, "top_over_its_two_ends_eV": {"r²SCAN": [0.06, 0.06]}, "top_over_the_lowest_form_eV": {"r²SCAN": 0.06}}, {"hop": 2, "between_forms": ["A", "A"], "atoms_that_move_A": [["H", 3.03]], "H_at_the_top": {"neighbours_A": {"Si": [2.21, 2.23, 2.24, 2.25, 2.27, 2.28]}, "next_atom_beyond_those_A": 3.5, "Voronoi_volume_A3": 14.4, "Bader_charge_e": -0.37}, "levels": {"r²SCAN": {"highest_filled": {"eV": 0.4, "share_near_the_defect": 0.5}, "lowest_empty": {"eV": 0.98, "share_near_the_defect": 0.06}}, "HSE06": {"highest_filled": {"eV": 0.53, "share_near_the_defect": 0.52}, "lowest_empty": {"eV": 1.35, "share_near_the_defect": 0.05}}}, "top_over_its_two_ends_eV": {"r²SCAN": [0.42, 0.42]}, "top_over_the_lowest_form_eV": {"r²SCAN": 0.42}}], "lowest_route_in_any_direction": {"hops_in_a_repeat": 4, "repeat_A": 3.85, "highest_hop": 2, "migration_barrier_eV": {"r²SCAN": 0.42, "HSE06": 0.46, "DD-PBE0": 0.42, "PBEsol": 0.34}}}], "at_the_boundary": [{"defect": "H as an interstitial", "searched": {"PET-MAD": {"starts": 116, "forms": 32, "paths": 263}, "r²SCAN": {"forms": 36, "paths": 17, "further_tops_looked_at": 41}}, "forms": [{"form": "A", "H": {"height_A": 1.1, "neighbours_A": {"Si": [1.57]}, "next_atom_beyond_those_A": 2.55, "Voronoi_volume_A3": 16.7, "Bader_charge_e": -0.65}, "levels": {"r²SCAN": {"highest_filled": {"eV": 0.36, "share_near_the_defect": 0.43}, "lowest_empty": {"eV": 1.05, "share_near_the_defect": 0.02}}, "HSE06": {"highest_filled": {"eV": 0.45, "share_near_the_defect": 0.44}, "lowest_empty": {"eV": 1.42, "share_near_the_defect": 0.02}}}, "over_the_lowest_form_eV": {"r²SCAN": 0.0}}, {"form": "B", "H": {"height_A": 0.82, "neighbours_A": {"Si": [1.64]}, "next_atom_beyond_those_A": 2.15, "Voronoi_volume_A3": 16.3, "Bader_charge_e": -0.61}, "levels": {"r²SCAN": {"highest_filled": {"eV": 0.37, "share_near_the_defect": 0.36}, "lowest_empty": {"eV": 1.06, "share_near_the_defect": 0.02}}}, "over_the_lowest_form_eV": {"r²SCAN": 0.21}}, {"form": "C", "H": {"height_A": 0.52, "neighbours_A": {"Si": [1.56]}, "next_atom_beyond_those_A": 2.45, "Voronoi_volume_A3": 16.3}, "host_atoms_well_off_their_sites": 1, "levels": {"r²SCAN": {"highest_filled": {"eV": 0.07, "share_near_the_defect": 0.23}, "lowest_empty": {"eV": 1.06, "share_near_the_defect": 0.02}}}, "over_the_lowest_form_eV": {"r²SCAN": 0.35}}, {"form": "D", "H": {"height_A": 2.44, "neighbours_A": {"Si": [1.64]}, "next_atom_beyond_those_A": 2.33, "Voronoi_volume_A3": 13.4}, "levels": {"r²SCAN": {"highest_filled": {"eV": 0.32, "share_near_the_defect": 0.44}, "lowest_empty": {"eV": 1.06, "share_near_the_defect": 0.02}}}, "over_the_lowest_form_eV": {"r²SCAN": 0.48}}, {"form": "E", "H": {"height_A": 2.27, "neighbours_A": {"Si": [1.67]}, "next_atom_beyond_those_A": 2.25, "Voronoi_volume_A3": 13.4, "Bader_charge_e": -0.59}, "levels": {"r²SCAN": {"highest_filled": {"eV": 0.4, "share_near_the_defect": 0.4}, "lowest_empty": {"eV": 1.06, "share_near_the_defect": 0.02}}}, "over_the_lowest_form_eV": {"r²SCAN": 0.55}}, {"form": "F", "H": {"height_A": 0.98, "neighbours_A": {"Si": [1.72, 2.04, 2.17]}, "next_atom_beyond_those_A": 2.38, "Voronoi_volume_A3": 11.9, "Bader_charge_e": -0.54}, "levels": {"r²SCAN": {"highest_filled": {"eV": 0.48, "share_near_the_defect": 0.45}, "lowest_empty": {"eV": 1.05, "share_near_the_defect": 0.02}}}, "over_the_lowest_form_eV": {"r²SCAN": 0.71}}], "main_hops": [{"hop": 1, "between_forms": ["B", "A"], "atoms_that_move_A": [["Si", 0.52]], "Si_at_the_top": {"height_A": 0.24, "neighbours_A": {"H": [1.64]}, "next_atom_beyond_those_A": 2.31, "Voronoi_volume_A3": 15.6, "Bader_charge_e": 0.56}, "levels": {"r²SCAN": {"highest_filled": {"eV": 0.37, "share_near_the_defect": 0.58}, "lowest_empty": {"eV": 1.06, "share_near_the_defect": 0.02}}}, "top": "Its higher end, as no barrier was found between the two.", "top_over_its_two_ends_eV": {"r²SCAN": [0.0, 0.21]}, "top_over_the_lowest_form_eV": {"r²SCAN": 0.21}}, {"hop": 2, "between_forms": ["A", "A"], "atoms_that_move_A": [["H", 2.91]], "H_at_the_top": {"height_A": 0.79, "neighbours_A": {"Si": [1.88, 2.08]}, "next_atom_beyond_those_A": 2.55, "Voronoi_volume_A3": 15.7, "Bader_charge_e": -0.45}, "levels": {"r²SCAN": {"highest_filled": {"eV": 0.48, "share_near_the_defect": 0.5}, "lowest_empty": {"eV": 1.06, "share_near_the_defect": 0.03}}}, "top_over_its_two_ends_eV": {"r²SCAN": [0.47, 0.47]}, "top_over_the_lowest_form_eV": {"r²SCAN": 0.47}}, {"hop": 3, "between_forms": ["C", "A"], "atoms_that_move_A": [["H", 1.46], ["Si", 0.86]], "H_at_the_top": {"height_A": 0.59, "neighbours_A": {"Si": [1.87, 2.06]}, "next_atom_beyond_those_A": 2.49, "Voronoi_volume_A3": 16.9, "Bader_charge_e": -0.48}, "levels": {"r²SCAN": {"highest_filled": {"eV": 0.38, "share_near_the_defect": 0.6}, "lowest_empty": {"eV": 1.06, "share_near_the_defect": 0.03}}}, "top_over_its_two_ends_eV": {"r²SCAN": [0.23, 0.58]}, "top_over_the_lowest_form_eV": {"r²SCAN": 0.58}}, {"hop": 4, "between_forms": ["B", "B"], "atoms_that_move_A": [["H", 3.44], ["Si", 0.89]], "H_at_the_top": {"height_A": 0.01, "neighbours_A": {"Si": [1.61]}, "next_atom_beyond_those_A": 2.5, "Voronoi_volume_A3": 17.0}, "levels": {"r²SCAN": {"highest_filled": {"eV": 0.7, "share_near_the_defect": 0.6}, "lowest_empty": {"eV": 1.07, "share_near_the_defect": 0.04}}, "HSE06": {"highest_filled": {"eV": 0.85, "share_near_the_defect": 0.63}, "lowest_empty": {"eV": 1.44, "share_near_the_defect": 0.03}}}, "top_over_its_two_ends_eV": {"r²SCAN": [0.53, 0.53]}, "top_over_the_lowest_form_eV": {"r²SCAN": 0.74}}, {"hop": 5, "between_forms": ["C", "F"], "atoms_that_move_A": [["H", 2.77]], "H_at_the_top": {"height_A": 0.81, "neighbours_A": {"Si": [1.7, 1.92]}, "next_atom_beyond_those_A": 2.35, "Voronoi_volume_A3": 14.4}, "levels": {"r²SCAN": {"highest_filled": {"eV": 0.51, "share_near_the_defect": 0.51}, "lowest_empty": {"eV": 1.05, "share_near_the_defect": 0.03}}}, "top_over_its_two_ends_eV": {"r²SCAN": [0.41, 0.05]}, "top_over_the_lowest_form_eV": {"r²SCAN": 0.75}}, {"hop": 6, "between_forms": ["D", "F"], "atoms_that_move_A": [["H", 1.71]], "H_at_the_top": {"height_A": 1.56, "neighbours_A": {"Si": [1.75, 2.02]}, "next_atom_beyond_those_A": 2.33, "Voronoi_volume_A3": 12.5}, "levels": {"r²SCAN": {"highest_filled": {"eV": 0.52, "share_near_the_defect": 0.49}, "lowest_empty": {"eV": 1.06, "share_near_the_defect": 0.03}}}, "top_over_its_two_ends_eV": {"r²SCAN": [0.3, 0.08]}, "top_over_the_lowest_form_eV": {"r²SCAN": 0.78}}, {"hop": 7, "between_forms": ["E", "A"], "atoms_that_move_A": [["H", 3.02]], "H_at_the_top": {"height_A": 1.91, "neighbours_A": {"Si": [1.6]}, "next_atom_beyond_those_A": 2.38, "Voronoi_volume_A3": 15.0}, "levels": {"r²SCAN": {"highest_filled": {"eV": 0.78, "share_near_the_defect": 0.53}, "lowest_empty": {"eV": 1.06, "share_near_the_defect": 0.04}}, "HSE06": {"highest_filled": {"eV": 0.95, "share_near_the_defect": 0.55}, "lowest_empty": {"eV": 1.43, "share_near_the_defect": 0.03}}}, "top_over_its_two_ends_eV": {"r²SCAN": [0.45, 0.99]}, "top_over_the_lowest_form_eV": {"r²SCAN": 0.99}}], "lowest_route_along_[001]": {"hops_in_a_repeat": 4, "repeat_A": {"[001]": 5.44, "[1-20]": 0.0}, "highest_hop": 4, "migration_barrier_eV": {"r²SCAN": 0.74, "HSE06": 0.78, "DD-PBE0": 0.73, "PBEsol": 0.65}}, "lowest_route_along_[1-20]": {"hops_in_a_repeat": 5, "repeat_A": {"[001]": 2.72, "[1-20]": 6.09}, "highest_hop": 7, "migration_barrier_eV": {"r²SCAN": 0.99, "HSE06": 1.02, "DD-PBE0": 0.95, "PBEsol": 0.85}}}], "result": {"in the perfect crystal": {"migration_barrier_eV": {"r²SCAN": 0.42, "HSE06": 0.46, "DD-PBE0": 0.42, "PBEsol": 0.34}}, "along [001]": {"migration_barrier_eV": {"r²SCAN": 0.74, "HSE06": 0.78, "DD-PBE0": 0.73, "PBEsol": 0.65}}, "along [1-20]": {"migration_barrier_eV": {"r²SCAN": 0.99, "HSE06": 1.02, "DD-PBE0": 0.95, "PBEsol": 0.85}}, "easiest_direction_less_the_perfect_crystal_eV": {"r²SCAN": 0.33, "HSE06": 0.32, "DD-PBE0": 0.31, "PBEsol": 0.31}, "agreement": "The methods agree on the sign. In r²SCAN, HSE06, DD-PBE0 and PBEsol the migration barrier is higher along the boundary. They span 0.02 eV, or 6% of the largest. A charged cell gives no segregation energy, so this doesn't say whether the boundary carries more or less than the crystal. A barrier can be higher only because the defect is bound.", "log10_rates": {"about": "The common logarithm of (kT/h) exp(−E/kT), per second, with that migration barrier as E. The prefactor is assumed, and entropies and correlation are left out, so it may be off by a few powers of ten. It's for a defect that is already there.", "at_400_C": {"easiest direction": {"r²SCAN": 7.6, "HSE06": 7.3, "DD-PBE0": 7.7, "PBEsol": 8.3, "spread": 1.0}, "perfect crystal": {"r²SCAN": 10.0, "HSE06": 9.7, "DD-PBE0": 10.0, "PBEsol": 10.6, "spread": 0.9}}, "at_1000_C": {"easiest direction": {"r²SCAN": 10.5, "HSE06": 10.3, "DD-PBE0": 10.5, "PBEsol": 10.9, "spread": 0.6}, "perfect crystal": {"r²SCAN": 11.8, "HSE06": 11.6, "DD-PBE0": 11.8, "PBEsol": 12.1, "spread": 0.5}}}}, "structures": {"of": "H as an interstitial, at the boundary, relaxed in r²SCAN", "cell_A": [[8.1664, 6.0868, 0.0], [-8.1664, 6.0868, 0.0], [0.0, 0.0, 29.2771]], "boundary_at_z_A": 14.64, "symbols": "Si Si Si Si Si Si Si Si Si Si Si Si Si Si Si Si Si Si Si Si Si Si Si Si Si Si Si Si Si Si Si Si Si Si Si Si Si Si Si Si Si Si Si Si Si Si Si Si Si Si Si Si Si Si Si Si Si Si Si Si Si Si Si Si Si Si Si Si Si Si Si Si Si Si Si Si Si Si Si Si Si Si Si Si Si Si Si Si Si Si Si Si Si Si Si Si Si Si Si Si Si Si Si Si Si Si Si Si Si Si Si Si Si Si Si Si Si Si Si Si Si Si Si Si Si Si Si Si Si Si Si Si Si Si Si Si Si Si Si Si Si Si Si Si H", "lowest_form_A": [[2.72, 2.88, 0.0], [-0.91, 4.26, 0.76], [0.48, 0.05, 1.11], [1.75, 1.85, 1.86], [3.69, 1.85, 27.41], [4.97, 0.05, 28.17], [0.91, 4.26, 28.52], [0.0, 8.96, 0.0], [-3.63, 10.34, 0.76], [-2.25, 6.14, 1.11], [-0.97, 7.94, 1.86], [0.97, 7.94, 27.41], [2.25, 6.14, 28.17], [-1.81, 10.34, 28.52], [5.44, 8.96, 0.0], [1.81, 10.34, 0.76], [3.2, 6.14, 1.11], [4.47, 7.94, 1.86], [6.42, 7.94, 27.41], [7.69, 6.14, 28.17], [3.63, 10.34, 28.52], [0.38, 3.62, 2.58], [1.78, 5.49, 2.96], [3.14, 1.21, 3.65], [-0.98, 3.03, 4.37], [3.1, 4.89, 4.84], [1.76, 0.6, 5.48], [0.41, 2.41, 6.16], [1.76, 4.28, 6.68], [3.1, -0.0, 7.32], [4.47, 1.8, 7.97], [3.13, 3.67, 8.49], [-0.96, 5.48, 9.16], [0.38, 1.2, 9.81], [1.74, 3.06, 10.28], [0.42, 4.89, 10.99], [4.49, 0.57, 11.68], [3.11, 2.44, 12.05], [-0.98, 4.21, 12.76], [-2.25, 6.01, 13.52], [1.8, 1.82, 13.87], [0.01, 3.23, 14.62], [3.63, 1.83, 15.39], [2.28, 6.03, 15.85], [0.97, 4.23, 16.52], [2.34, 2.46, 17.22], [0.94, 0.58, 17.58], [-0.43, 4.87, 18.29], [3.7, 3.05, 19.0], [-0.38, 1.19, 19.47], [0.96, 5.48, 20.11], [2.31, 3.66, 20.78], [0.96, 1.8, 21.31], [2.34, -0.01, 21.95], [-1.76, 4.28, 22.6], [-0.41, 2.41, 23.12], [3.68, 0.6, 23.8], [2.34, 4.89, 24.44], [0.98, 3.03, 24.91], [2.3, 1.21, 25.63], [-1.78, 5.49, 26.32], [-0.38, 3.62, 26.69], [-2.35, 9.7, 2.58], [-0.94, 11.58, 2.95], [0.42, 7.3, 3.65], [-3.71, 9.11, 4.37], [0.38, 10.98, 4.84], [-0.96, 6.69, 5.48], [-2.32, 8.5, 6.16], [-0.97, 10.37, 6.68], [0.38, 6.09, 7.32], [1.75, 7.9, 7.95], [0.4, 9.75, 8.49], [-3.69, 11.58, 9.16], [-2.34, 7.27, 9.8], [-1.0, 9.15, 10.28], [-2.3, 10.97, 10.99], [1.78, 6.7, 11.63], [0.37, 8.55, 12.05], [-3.69, 10.31, 12.76], [-5.23, 11.87, 13.55], [-0.9, 7.88, 13.88], [-2.71, 9.29, 14.62], [0.93, 7.88, 15.41], [-0.49, 12.14, 15.74], [-1.76, 10.32, 16.49], [-0.38, 8.55, 17.2], [-1.78, 6.68, 17.58], [-3.14, 10.96, 18.29], [0.98, 9.14, 19.0], [-3.11, 7.27, 19.46], [-1.76, 11.56, 20.11], [-0.41, 9.75, 20.79], [-1.76, 7.88, 21.31], [-0.39, 6.08, 21.96], [-4.48, 10.36, 22.6], [-3.13, 8.5, 23.12], [0.96, 6.69, 23.8], [-0.38, 10.98, 24.44], [-1.74, 9.11, 24.91], [-0.42, 7.29, 25.63], [-4.5, 11.58, 26.32], [-3.1, 9.7, 26.69], [3.1, 9.71, 2.58], [4.5, 11.58, 2.95], [5.86, 7.3, 3.65], [1.74, 9.12, 4.36], [5.82, 10.98, 4.84], [4.49, 6.69, 5.48], [3.13, 8.51, 6.14], [4.47, 10.37, 6.68], [5.83, 6.09, 7.32], [7.2, 7.89, 7.97], [5.85, 9.76, 8.49], [1.76, 11.56, 9.17], [3.1, 7.3, 9.77], [4.47, 9.13, 10.28], [3.14, 10.94, 10.99], [7.22, 6.69, 11.69], [5.78, 8.53, 12.1], [1.75, 10.3, 12.79], [0.48, 12.1, 13.54], [4.49, 7.75, 13.87], [2.75, 9.23, 14.62], [6.34, 7.93, 15.36], [4.96, 12.11, 15.74], [3.69, 10.29, 16.48], [5.08, 8.55, 17.21], [3.68, 6.7, 17.65], [2.3, 10.95, 18.27], [6.42, 9.14, 19.01], [2.34, 7.29, 19.5], [3.68, 11.56, 20.1], [5.03, 9.75, 20.79], [3.68, 7.89, 21.33], [5.06, 6.08, 21.96], [0.97, 10.36, 22.6], [2.31, 8.5, 23.14], [6.4, 6.69, 23.8], [5.06, 10.98, 24.44], [3.7, 9.12, 24.92], [5.02, 7.29, 25.63], [0.94, 11.58, 26.32], [2.35, 9.71, 26.7], [1.77, 4.73, 13.54]], "top_of_the_easiest_route_A": [[2.72, 2.88, 0.0], [-0.91, 4.26, 0.76], [0.48, 0.05, 1.11], [1.75, 1.85, 1.86], [3.69, 1.85, 27.41], [4.97, 0.05, 28.17], [0.91, 4.26, 28.52], [0.0, 8.96, 0.0], [-3.63, 10.34, 0.76], [-2.25, 6.14, 1.11], [-0.97, 7.94, 1.86], [0.97, 7.94, 27.41], [2.25, 6.14, 28.17], [-1.81, 10.34, 28.52], [5.44, 8.96, 0.0], [1.81, 10.34, 0.76], [3.2, 6.14, 1.11], [4.47, 7.94, 1.86], [6.42, 7.94, 27.41], [7.69, 6.14, 28.17], [3.63, 10.34, 28.52], [0.37, 3.62, 2.58], [1.78, 5.49, 2.95], [3.14, 1.2, 3.65], [-0.99, 3.03, 4.36], [3.1, 4.89, 4.83], [1.75, 0.6, 5.48], [0.4, 2.42, 6.15], [1.74, 4.28, 6.67], [3.1, -0.0, 7.32], [4.47, 1.8, 7.96], [3.12, 3.67, 8.48], [-0.97, 5.49, 9.14], [0.37, 1.21, 9.8], [1.73, 3.07, 10.27], [0.39, 4.88, 10.96], [4.48, 0.6, 11.67], [3.11, 2.48, 12.05], [-1.07, 4.14, 12.63], [-2.24, 5.99, 13.48], [1.79, 2.01, 13.89], [-0.0, 3.56, 14.64], [3.64, 1.84, 15.38], [2.24, 5.99, 15.8], [1.07, 4.14, 16.65], [2.44, 2.4, 17.3], [0.96, 0.6, 17.61], [-0.4, 4.88, 18.32], [3.79, 3.04, 19.05], [-0.37, 1.21, 19.48], [0.97, 5.49, 20.14], [2.34, 3.67, 20.79], [0.98, 1.81, 21.31], [2.35, 0.0, 21.96], [-1.74, 4.28, 22.61], [-0.4, 2.42, 23.12], [3.69, 0.6, 23.8], [2.36, 4.89, 24.45], [0.99, 3.03, 24.91], [2.31, 1.21, 25.63], [-1.78, 5.49, 26.33], [-0.37, 3.62, 26.7], [-2.35, 9.7, 2.58], [-0.95, 11.58, 2.95], [0.42, 7.29, 3.64], [-3.71, 9.12, 4.36], [0.37, 10.98, 4.84], [-0.98, 6.69, 5.45], [-2.33, 8.5, 6.14], [-0.98, 10.37, 6.68], [0.36, 6.08, 7.29], [1.72, 7.87, 7.95], [0.39, 9.75, 8.49], [-3.69, 11.57, 9.17], [-2.35, 7.28, 9.8], [-0.99, 9.13, 10.28], [-2.3, 10.96, 10.99], [1.75, 6.68, 11.72], [0.37, 8.58, 12.08], [-3.69, 10.33, 12.78], [-4.98, 12.11, 13.57], [-0.92, 7.88, 13.88], [-2.71, 9.3, 14.64], [0.92, 7.88, 15.4], [-0.48, 12.25, 15.74], [-1.72, 10.38, 16.47], [-0.37, 8.58, 17.2], [-1.75, 6.68, 17.56], [-3.11, 10.97, 18.28], [0.99, 9.13, 19.0], [-3.04, 7.26, 19.48], [-1.74, 11.57, 20.12], [-0.39, 9.75, 20.79], [-1.72, 7.87, 21.33], [-0.36, 6.08, 21.99], [-4.46, 10.37, 22.61], [-3.12, 8.5, 23.12], [0.98, 6.69, 23.83], [-0.37, 10.98, 24.44], [-1.73, 9.11, 24.91], [-0.42, 7.29, 25.64], [-4.49, 11.58, 26.33], [-3.09, 9.7, 26.7], [3.09, 9.7, 2.58], [4.49, 11.58, 2.95], [5.86, 7.29, 3.65], [1.73, 9.11, 4.37], [5.81, 10.98, 4.82], [4.48, 6.69, 5.48], [3.12, 8.5, 6.16], [4.46, 10.37, 6.67], [5.82, 6.09, 7.32], [7.18, 7.9, 7.96], [5.82, 9.76, 8.49], [1.74, 11.57, 9.16], [3.04, 7.26, 9.79], [4.38, 9.13, 10.23], [3.11, 10.97, 10.99], [7.21, 6.69, 11.67], [5.72, 8.49, 11.98], [1.72, 10.38, 12.8], [0.49, 12.25, 13.54], [4.52, 7.93, 13.89], [2.7, 9.3, 14.64], [6.37, 8.09, 15.38], [4.98, 12.12, 15.71], [3.69, 10.33, 16.5], [5.06, 8.57, 17.23], [3.68, 6.68, 17.6], [2.3, 10.96, 18.29], [6.43, 9.16, 19.01], [2.35, 7.27, 19.48], [3.69, 11.57, 20.11], [5.04, 9.76, 20.8], [3.7, 7.89, 21.32], [5.07, 6.08, 21.96], [0.98, 10.37, 22.6], [2.33, 8.5, 23.13], [6.41, 6.69, 23.8], [5.07, 10.98, 24.45], [3.71, 9.12, 24.91], [5.03, 7.29, 25.63], [0.95, 11.58, 26.32], [2.35, 9.7, 26.7], [-0.01, 5.17, 14.65]]}, "notes_on_the_results": {"doubts": ["For H as an interstitial, at the boundary: in PBEsol, its highest point along [001] has a filled level above the crystal's conduction edge, so the defect's own charge there may not be the cell's.", "For H as an interstitial, at the boundary: in r²SCAN and PBEsol, its highest point along [1-20] has a filled level above the crystal's conduction edge, so the defect's own charge there may not be the cell's."]}, "run_times": ["search for forms and paths on the learned potential PET-MAD (145 atoms): 2,032 s on 16 vCPUs (Intel Xeon).", "r²SCAN relaxations of forms, paths and saddles in the DFT code, 96 runs (145 atoms): 112 to 13,455 s each on 8 vCPUs (AMD EPYC, AMD EPYC 9755, Intel Xeon).", "search for forms and paths on the learned potential PET-MAD, 17 runs (145 to 217 atoms): 3 to 2,217 s each on 8 vCPUs (AMD EPYC, Intel Xeon).", "r²SCAN single point, with a search for lower electronic states, in the DFT code, 13 runs (144 to 145 atoms): 401 to 3,450 s each on 8 vCPUs (AMD EPYC, Intel Xeon).", "HSE06 stresses of the perfect crystal, for its lattice, in the DFT code (2 atoms): 7 s on 16 vCPUs (AMD EPYC).", "HSE06 single point, with a search for lower electronic states, in the DFT code, 3 runs (145 atoms): 29 to 38 s each on one H100.", "r²SCAN electronic permittivity of the perfect crystal (2 atoms): 3 s on 16 vCPUs (AMD EPYC).", "DD-PBE0 stresses of the perfect crystal, for its lattice, in the DFT code (2 atoms): 12 s on 16 vCPUs (AMD EPYC).", "DD-PBE0 single point, with a search for lower electronic states, in the DFT code, 3 runs (145 atoms): 31 to 48 s each on one H100.", "PBEsol stresses of the perfect crystal, for its lattice, in the DFT code (2 atoms): 3 s on 16 vCPUs (AMD EPYC).", "PBEsol single point, with a search for lower electronic states, in the DFT code, 2 runs (145 atoms): 589 to 708 s each on 8 vCPUs (Intel Xeon).", "PBEsol single point, with a search for lower electronic states, in the DFT code, in which at least one calculation stopped for want of memory, 2 runs: 271 to 773 s each on 8 vCPUs (AMD EPYC, Intel Xeon).", "PBEsol single point, with a search for lower electronic states, in the DFT code, 2 runs (144 to 145 atoms): 219 to 603 s each on 16 vCPUs (AMD EPYC, Intel Xeon).", "HSE06 single point, with a search for lower electronic states, in the DFT code, 4 runs (144 to 217 atoms): 23 to 42 s each on one H200.", "DD-PBE0 single point, with a search for lower electronic states, in the DFT code, 4 runs (144 to 217 atoms): 26 to 49 s each on one H200.", "r²SCAN band edges of the perfect crystal (2 atoms): 3 s on 16 vCPUs (AMD EPYC).", "HSE06 band edges of the perfect crystal (2 atoms): 5 s on 16 vCPUs (AMD EPYC).", "DD-PBE0 band edges of the perfect crystal (2 atoms): 6 s on 16 vCPUs (AMD EPYC).", "PBEsol band edges of the perfect crystal (2 atoms): 3 s on 16 vCPUs (AMD EPYC).", "r²SCAN relaxations of forms, paths and saddles in the DFT code, 12 runs (217 atoms): 159 to 760 s each on 16 vCPUs (AMD EPYC, Intel Xeon).", "r²SCAN single point, with a search for lower electronic states, in the DFT code, 3 runs (217 atoms): 17 to 21 s each on one H200.", "PBEsol single point, with a search for lower electronic states, in the DFT code, 3 runs (216 to 217 atoms): 12 to 14 s each on one H200.", "r²SCAN single point, with a search for lower electronic states, in the DFT code (216 atoms): 17 s on one H100."]}